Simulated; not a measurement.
{"formula": "LaTiSbO6", "space_group": "Pna2_1", "property": "Bader charges", "method": {"name": "r²SCAN, with Bader's analysis of the density", "program": "our DFT code", "known_error": "In our tests on over 100 crystals, our DFT code's and VASP's mean charges of an element differed by 0.01 e in the median, and by about 0.3 e at most, in perchlorates, where our DFT code's match a calculation with all the electrons."}, "notes": ["Sites are numbered by element in the order of the structure's list, and are given only where an element's atoms differ by 0.05 e or more.", "A Bader charge is not an oxidation state: in a salt it's usually smaller, and in an alloy it also counts how the atoms share the space.", "Our own script averages the atoms' charges, and gives any maximum of the density on a bond between two like atoms of a non-metal or metalloid to those atoms.", "The values leave out spin–orbit coupling.", "The remaining notes are on the crystal's structure and ground state.", "In a wide-gap oxide of Ti, V, Nb, Ta, Mo or W, the gap in r²SCAN is typically 0 to 15% below the measured edge of absorption, by our tests."], "values": {"mean_charges_e": {"La": 2.24, "Ti": 2.36, "Sb": 3.09, "O": -1.28}, "charges_of_unlike_sites_e": {"O1": -1.31, "O2": -1.33, "O3": -1.27, "O4": -1.28, "O5": -1.27, "O6": -1.24}, "mean_basin_volumes_Å3": {"La": 17.8, "Ti": 7.0, "Sb": 8.9, "O": 13.3}}, "structure": {"cell": {"a": 10.937, "b": 5.492, "c": 7.552}, "sites": [["La", "4a", 0.0407, 0.0414, 0], ["Ti", "4a", 0.1458, 0.545, 0.2525], ["Sb", "4a", 0.1419, 0.5415, 0.7452], ["O", "4a", 0.0201, 0.2811, 0.2829], ["O", "4a", 0.0282, 0.2649, 0.7136], ["O", "4a", 0.1267, 0.6473, 0.4971], ["O", "4a", 0.1441, 0.4566, 0.0011], ["O", "4a", 0.2052, 0.8704, 0.1978], ["O", "4a", 0.2168, 0.8627, 0.8033]], "relaxed_in": "r²SCAN", "starting_structure": "a guess, made by putting other elements into another crystal's structure, and relaxing or resizing it with learned potentials"}, "ground_state": {"method": "r²SCAN", "program": "our DFT code", "energy_above_hull_meV_per_atom": 0, "magnetic_order": "none"}, "run_times": {"this_property": ["Our DFT code, r²SCAN single point with Bader charges (36 atoms, 96 k-points): 51 s on 16 vCPUs (Intel Xeon)."]}}